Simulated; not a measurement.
{"formula": "TaWMn4", "space_group": "P-3m1", "property": "orbital make-up of the electronic states", "method": {"name": "r²SCAN, with Löwdin's projections of the states", "program": "our DFT code", "known_error": "In our tests on 61 crystals, our DFT code and VASP agreed within 0.05 eV on a centre and 1 point on a share nine times in ten, but another choice of orbitals often changes a share by 10 to 60% of itself, and typically moves a centre by 0.1 eV, or by 0.3 for an early metal's d and 0.7 for a metal's p."}, "notes": ["Our DFT code projects the states on free atoms' orbitals, made orthogonal by Löwdin's method, and our own script averages over energy, so counts and shares are approximate.", "A shell's centre is the mean energy of the middle 80% of its filled states, over all its element's atoms, and its marks are the means around their 10% and 90% points. Its count includes its share of the bonds, so a formally empty shell has one too.", "Energies are from the Fermi level, and states are counted down to −12 eV, or −17 for Ta 5d and W 5d. A shell may have gaps between its marks, so its centre is a mean and needn't be a level. Weight in a distant band can pull a mark far out, and the centre too.", "Densities of states are of both spins, and are converged to about 5%, except beside narrow peaks and in dips. Those at the Fermi level are averaged over about 0.1 eV, so beside a steep edge they take in its tail.", "The rest of the states lies in shells that aren't named, such as most elements' outer s, or in no orbital, as between the atoms. Most metals' empty p shells aren't projected on, so their neighbours' counts and shares take in part of that weight.", "These states are calculated without spin–orbit coupling, which would split Ta 5d and W 5d.", "The remaining notes are on the crystal's structure and ground state.", "A non-collinear magnetic order, of which none was calculated, may be lower.", "r²SCAN can give a metal moments that are too large, or that the real one lacks, and can choose the wrong order."], "caution": "The crystal's structure or ground state is in some doubt; see the notes after the results.", "structure": {"cell": {"a": 4.923, "c": 7.877}, "sites": [["Ta", "2d", "1/3", "2/3", 0.0749], ["W", "2d", "1/3", "2/3", 0.4356], ["Mn", "1a", 0, 0, 0], ["Mn", "1b", 0, 0, 0.5], ["Mn", "6i", 0.1726, 0.8274, 0.7476]], "relaxed_in": "r²SCAN", "starting_structure": "a guess, made by putting other elements into another crystal's structure, and relaxing or resizing it with learned potentials"}, "values": {"filled_shells": {"Ta 5d": {"electrons_per_atom": 4.2, "centre_eV": -2.31, "lower_mark_eV": -4.7, "upper_mark_eV": -0.5}, "W 5d": {"electrons_per_atom": 5.1, "centre_eV": -2.39, "lower_mark_eV": -4.8, "upper_mark_eV": -0.5}, "Mn 3d": {"electrons_per_atom": 5.7, "centre_eV": -2.84, "lower_mark_eV": -4.5, "upper_mark_eV": -0.9}}, "states_at_the_fermi_level_per_eV_per_atom": 0.75, "mean_states_per_eV_per_atom_in_ranges_from_the_fermi_level": {"−1.5 to 0 eV": 0.96, "−0.3 to 0 eV": 0.8, "0 to 0.3 eV": 0.74, "0 to 1.5 eV": 1.02}, "shares_at_the_fermi_level_percent": {"Mn 3d": 53, "W 5d": 20, "Ta 5d": 18, "the rest": 8}, "states_at_the_fermi_level_per_eV_per_atom_of_its_element": {"Ta 5d": 0.82, "W 5d": 0.92, "Mn 3d": 0.6}}, "ground_state": {"method": "r²SCAN", "program": "our DFT code", "energy_above_hull_meV_per_atom": 59, "magnetic_order": "antiferromagnetic"}, "notes_on_the_results": {"notes": ["Within 1.5 eV of the Fermi level the density of states, per eV and atom and averaged over about 0.1 eV, is highest (1.44) at the lower end of that range. Within 1.5 eV of the Fermi level it is lowest (0.71) at +0.10 eV.", "The remaining notes are on the crystal's structure and ground state.", "In its magnetic order, a distortion strains the crystal by up to 0.8% and shifts atoms by up to 0.06 Å, which is averaged out in the structure that is given."]}, "run_times": {"this_property": ["Our DFT code, r²SCAN single point with density of states (24 atoms, 175 k-points, 936-point k-mesh for the density of states, spin-polarised): 9.5 min on 16 vCPUs (AMD EPYC)."]}}